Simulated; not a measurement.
{"formula": "Pt2ZnIn", "space_group": "P4/mmm", "property": "plasma frequency and Fermi velocity", "method": {"name": "r²SCAN", "program": "The DFT code and BoltzTraP2 26.3.1", "known_error": "In our tests on 28 metals, its plasma frequencies missed the measured ones by 13% in the median and were mostly too high, most of all in the magnets Fe and FeSn, at 1.7 and 2.6 times the measured."}, "notes": ["BoltzTraP2 interpolated the bands from 720 irreducible k-points. The sums over the Fermi surface are at 300 K, without spin–orbit coupling. The plasma frequency is Drude's, unscreened. All electrons are taken to have one mean free path λ, which isn't calculated. Correlations that make electrons heavier are left out."], "structure": {"cell": {"a": 2.963, "c": 7.206}, "sites": [["Pt", "2g", 0, 0, 0.2288], ["Zn", "1c", 0.5, 0.5, 0], ["In", "1d", 0.5, 0.5, 0.5]], "relaxed_in": "r²SCAN", "starting_structure": "a guess, made by putting other elements into a known structure and scaling its cell"}, "values": {"plasma_frequency_eV": 6.49, "rms_fermi_velocity_1e5_m_per_s": 9.26, "resistivity_times_mean_free_path_1e-16_ohm_m2": 12.3, "lowest_plasma_frequency_eV": 5.84, "highest_plasma_frequency_eV": 7.62, "resistivity_times_mean_free_path_along_best_axis_1e-16_ohm_m2": 10.2, "resistivity_times_mean_free_path_along_worst_axis_1e-16_ohm_m2": 13.7}, "ground_state": {"method": "r²SCAN", "program": "dft", "energy_above_hull_meV_per_atom": 107, "magnetic_order": "none"}, "notes_on_the_results": {"notes": ["The plasma frequency is 5.84 eV in the ab plane and 7.62 along c, with a root mean square of 6.49. On their own k-mesh, these sums have 0.30 states per eV and atom at the Fermi level.", "The resistivity times λ is 13.7 × 10⁻¹⁶ Ω m² in the ab plane and 10.2 along c, with a harmonic mean of 12.3."]}, "run_times": {"this_property": ["r²SCAN single point with band energies, 5 runs (4 atoms, 726 k-points): from 11 s (bands at 126 k-points) to 14 s (bands at 320 k-points) on 4 vCPUs (AMD EPYC), summing to 62 s.", "BoltzTraP2, band interpolation and Boltzmann transport, 3 runs (4 atoms, 4 bands): from 9 s (288 irreducible k-points) to 12 s (720 irreducible k-points) on 4 vCPUs (AMD EPYC), summing to 31 s.", "Together these used 6.2 vCPU-minutes."]}}